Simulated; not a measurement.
{"formula": "Ba2CeCu2Te5", "space_group": "C2/m", "property": "Bader charges", "method": {"name": "r²SCAN+rVV10, with Bader's analysis of the density", "program": "our DFT code", "known_error": "In our tests on over 100 crystals, our DFT code's and VASP's mean charges of an element differed by 0.01 e in the median, and by about 0.3 e at most, in perchlorates, where our DFT code's match a calculation with all the electrons."}, "notes": ["Sites are numbered by element in the order of the structure's list, and are given only where an element's atoms differ by 0.05 e or more.", "A Bader charge is not an oxidation state: in a salt it's usually smaller, and in an alloy it also counts how the atoms share the space.", "Our own script averages the atoms' charges, and gives any maximum of the density on a bond between two like atoms of a non-metal or metalloid to those atoms.", "Electrons between the atoms, as in an electride, count as an atom's unless the density has a maximum there.", "The values leave out spin–orbit coupling.", "The remaining notes are on the crystal's structure and ground state.", "r²SCAN leaves the 4f electron of trivalent Ce at the Fermi level, which can make an insulator a metal. A partly filled 4f shell has several states in r²SCAN, and a calculation can end in one that is up to 0.1 eV per atom above the lowest.", "r²SCAN+rVV10 can give a metal moments that are too large, or that the real one lacks, and can choose the wrong order."], "values": {"mean_charges_e": {"Ba": 1.4, "Ce": 1.67, "Cu": 0.18, "Te": -0.97}, "charges_of_unlike_sites_e": {"Te1": -0.95, "Te2": -0.9, "Te3": -1.04}, "mean_basin_volumes_Å3": {"Ba": 28.0, "Ce": 21.4, "Cu": 16.2, "Te": 40.6}}, "structure": {"cell": {"a": 14.872, "b": 4.489, "c": 10.314, "beta": 114.68}, "sites": [["Ba", "4i", 0.1772, 0, 0.7023], ["Ce", "2a", 0, 0, 0], ["Cu", "4i", 0.4501, 0, 0.7171], ["Te", "2d", 0, 0.5, 0.5], ["Te", "4i", 0.1482, 0, 0.3224], ["Te", "4i", 0.3769, 0, 0.066]], "relaxed_in": "r²SCAN+rVV10", "starting_structure": "a guess, made by putting other elements into another crystal's structure, and relaxing or resizing it with learned potentials"}, "ground_state": {"method": "r²SCAN+rVV10", "program": "our DFT code", "energy_above_hull_meV_per_atom": 11, "magnetic_order": "antiferromagnetic"}, "run_times": {"this_property": ["Our DFT code, r²SCAN+rVV10 single point with Bader charges (20 atoms, 200 k-points, spin-polarised): 9.3 min on 32 vCPUs (Intel Xeon)."]}}